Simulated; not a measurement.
{"title": "Diffusion of In through TiSi, as an interstitial", "series": ["Guests in TiSi, between the sites", "In in silicides, between the sites"], "method": "Plane-wave PAW DFT in our DFT code, in a neutral periodic cell of the ideal crystal, of fixed size, at 0 K, with no zero-point energy or spin–orbit coupling. The learned potential PET-MAD-S 1.6 proposed starting structures, and gives none of the values. r²SCAN relaxed them with quicker settings: a 2×2×2 k-mesh, a smearing of 0.2 eV, coarser grids, larger cores for a host's late metals, and plane waves that fade out around 390 eV. r²SCAN's energies are single points at those structures, on a 6×6×5 mesh (interpolated from a coarser one) with that cutoff at 390 eV and a search for lower electronic and magnetic states, and are extrapolated from a smearing of 0.1 eV to none. PBEsol, RPBE and optB86b-vdW gave single points on the coarse mesh, with spin only where r²SCAN has moments and with those structures stretched to each one's own lattice, and take r²SCAN's correction for the mesh.", "search": "The potential found 16 forms and tried 85 paths between them. r²SCAN then made 23 relaxations, screened the saddles that could matter by single points, and made 12 climbing-image elastic bands, from bent starts. No saddle's vibrations were calculated. The search lets the guest push out a host atom that stays near, but adds no other defect to the ideal crystal. This is diffusion through the perfect lattice, while in a real film grain boundaries are often much faster.", "definitions": "The migration barrier is the highest saddle of the lowest path found on which the guest can travel without end, over the defect's lowest form. The highest saddle over the guest's own element is the solution energy plus the barrier. The guest comes from body-centred tetragonal In. A relaxation volume is by how much the defect would swell the crystal at a fixed shape (which the bulk modulus also assumes), and directions are on the conventional cell's three axes.", "known_errors": "Interstitials' barriers in compounds haven't been checked against measurements. In tests, a final mesh 1.6 times as dense moved 9 barriers by 0.01 eV on average (0.4% of their size, and 0.03 eV at most), and 21 vacancies' formation energies by 0.03 eV on average (1.4% of their size, and 0.13 eV at most). Cells of twice the size moved 14 barriers by 0.09 eV on average (3.0% of their size, and 0.39 eV at most), and 12 vacancies' formation energies by 0.07 eV on average (2.3% of their size, and 0.29 eV at most). VASP in our DFT code's place moved 7 barriers by 0.01 eV on average (0.3% of their size, and 0.02 eV at most), and 4 vacancies' formation energies by 0.01 eV on average (0.3% of their size, and 0.02 eV at most). The search can miss a lower path or form. Of 53 routes that a test searched again, twice as hard and with other potentials, 4 ended with a saddle or a resting form over 0.1 eV lower, and 2 with one that much higher, by up to 23% of the barrier. ", "host": {"name": "TiSi", "structure": "FeB type", "space_group": "Pnma (62)", "r²SCAN lattice constants, Å": [6.507, 3.631, 4.99], "r²SCAN bulk modulus, GPa": 155, "supercell": "96 sites, at least 11.91 Å from their images", "formation energy, eV per atom": {"r²SCAN": -0.81, "PBEsol": -0.85, "RPBE": -0.74, "optB86b-vdW": -0.77}, "r²SCAN mean Bader charges, e": {"Ti": 1.26, "Si": -1.26}, "r²SCAN chemical potentials, in eV from the pure elements'": {"Ti-rich": {"Ti": 0.0, "Si": -1.61}, "Si-rich": {"Ti": -1.61, "Si": 0.0}}}, "values": {"migration barrier, eV": {"r²SCAN": 2.22, "PBEsol": 2.15, "RPBE": 2.05, "optB86b-vdW": 2.05}, "solution energy, eV": {"r²SCAN": 5.9, "PBEsol": 5.69, "RPBE": 5.68, "optB86b-vdW": 5.7}, "highest saddle over the guest's own element, eV": {"r²SCAN": 8.11, "PBEsol": 7.84, "RPBE": 7.73, "optB86b-vdW": 7.75}, "directions": "That barrier is for travel along [1 0 0] or any equivalent.", "migration barrier in all three dimensions, eV": {"r²SCAN": 2.79, "PBEsol": 2.7, "RPBE": 2.65, "optB86b-vdW": 2.62}, "with the guest never resting on a host atom's site": {"lowest such form over the lowest of all, eV": {"r²SCAN": 1.84, "PBEsol": 1.75, "RPBE": 1.79, "optB86b-vdW": 1.75}, "migration barrier from that form, eV": {"r²SCAN": 0.95, "PBEsol": 0.94, "RPBE": 0.85, "optB86b-vdW": 0.88}}, "agreement": "r²SCAN, PBEsol, RPBE and optB86b-vdW put the migration barrier from 2.05 to 2.22 eV, a spread of 8% of r²SCAN's value."}, "rates": {"about": "Each is log₁₀ of a rate in s⁻¹, as ν exp(−E/kT) with that functional's energy. ν is 5.6 THz, the frequency in a sine-shaped well of the limiting hop's r²SCAN height, length and mass. That leaves out the entropy and the number of equivalent hops, which can add two or more decades, and an error of 0.1 eV is 0.75 decades at 400 °C.", "one interstitial's passages over the highest saddle": {"100 °C": {"r²SCAN": -17.2, "PBEsol": -16.2, "RPBE": -14.9, "optB86b-vdW": -15.0}, "400 °C": {"r²SCAN": -3.8, "PBEsol": -3.3, "RPBE": -2.6, "optB86b-vdW": -2.6}, "800 °C": {"r²SCAN": 2.3, "PBEsol": 2.7, "RPBE": 3.1, "optB86b-vdW": 3.1}}}, "the lowest form, in r²SCAN": {"form": "The guest is on a site of Si, 0.15 Å from its centre. An atom of Si (2.5 Å from the guest) lies off the sites, 2.3 Å from an atom of Ti.", "guest's nearest atoms' distances, Å": {"Si": [2.46, 2.54, 2.54], "Ti": [2.66, 2.66, 2.76, 2.77, 2.9, 2.9, 2.94]}, "guest's Bader charge, e": -0.54, "guest's Bader volume, Å³": 19.4, "guest's moment, μB": 0.0, "relaxation volume, Å³": 28.4, "atoms around the guest (x y z from it, Å)": "Si 1.24 0.00 -2.12; Si 0.75 -1.88 1.53; Si 0.75 1.88 1.53; Ti -1.82 -1.93 0.12; Ti -1.82 1.93 0.12; Ti -1.07 0.00 -2.55; Ti -0.69 0.00 2.68; Ti 1.68 2.10 -1.08; Ti 1.68 -2.10 -1.08; Ti 2.57 0.00 1.43; Si -3.18 0.00 -1.01"}, "the highest saddle, in r²SCAN": {"on a hop in which": "an atom of Si moves 3.49 Å", "guest's nearest atoms' distances, Å": {"Si": [2.55, 2.55, 2.6, 3.23], "Ti": [2.62, 2.66, 2.66, 2.75, 2.86, 3.01, 3.08]}, "guest's moment, μB": 0.0, "relaxation volume, Å³": 33.3, "atoms around the guest (x y z from it, Å)": "Si -0.67 1.85 1.63; Si -2.35 0.82 -0.57; Si -0.72 -1.90 1.62; Ti 0.83 0.02 -2.49; Ti 1.81 1.93 0.23; Ti 1.78 -1.97 0.24; Ti -1.73 -1.89 -0.99; Ti 0.71 -0.03 2.77; Ti -1.12 2.44 -1.37; Ti -2.63 -0.17 1.60; Si 3.10 -0.03 -0.91"}, "path": {"about": "Energies here are r²SCAN's with the quicker settings, over form A, which is the lowest with the final ones. These hops can be repeated without end, and each round advances the guest by 3.25 Å along [1 0 0] on average.", "forms": {"A": {"energy, eV": 0.0, "form": "The guest is on a site of Si, 0.15 Å from its centre. An atom of Si (2.5 Å from the guest) lies off the sites, 2.3 Å from an atom of Ti."}, "B": {"energy, eV": 0.15, "form": "The guest is on a site of Si, 0.14 Å from its centre. An atom of Si (3.3 Å from the guest) lies off the sites, 2.33 Å from an atom of Ti."}, "C": {"energy, eV": 0.39, "form": "The guest is on a site of Si, 0.08 Å from its centre. Empty or shared site: Si (2.4 Å from the guest). An atom of Si (2.7 Å from the guest) lies off the sites, 2.33 Å from an atom of Ti. An atom of Si (2.9 Å from the guest) lies off the sites, 2.28 Å from an atom of Ti."}, "D": {"energy, eV": 0.23, "form": "The guest is on a site of Si, 0.11 Å from its centre. An atom of Si (4.0 Å from the guest) lies off the sites, 2.33 Å from an atom of Ti."}, "E": {"energy, eV": 0.02, "form": "The guest is on a site of Si, 0.17 Å from its centre. An atom of Si (2.6 Å from the guest) lies off the sites, 2.29 Å from an atom of Ti."}, "F": {"energy, eV": 1.84, "form": "The guest lies off the sites, 2.0 Å from the nearest."}}, "hops": [{"from": "A", "to": "B", "in which": "an atom of Si moves 3.49 Å", "top, eV": 2.22}, {"from": "B", "to": "C", "in which": "an atom of Si moves 0.9 Å and an atom of Si moves 0.86 Å", "top, eV": 0.39}, {"from": "C", "to": "D", "in which": "an atom of Si moves 1.55 Å and an atom of Si moves 1.43 Å", "top, eV": 0.54}, {"from": "D", "to": "E", "in which": "an atom of Si moves 3.37 Å", "top, eV": 1.95}, {"from": "E", "to": "F", "in which": "an atom of Si moves 2.23 Å and the guest moves 2.07 Å", "top, eV": 2.15}, {"from": "F", "to": "A", "in which": "an atom of Si moves 2.29 Å and the guest moves 2.17 Å", "top, eV": 2.01}]}, "run_times": ["r²SCAN relaxation of the perfect supercell, in our DFT code (96 atoms): 67 s on 16 vCPUs (AMD EPYC).", "r²SCAN single points at the full cutoff, on the fine mesh with a search for lower electronic states, and on the coarse mesh, in our DFT code, 8 runs (96 to 97 atoms): 22 to 35 s each on one H100.", "single points in PBEsol, RPBE, optB86b-vdW, in our DFT code, 2 runs (96 to 97 atoms): 13 to 28 s each on one H100.", "relaxations of a reference crystal or molecule in each functional, in our DFT code, 8 runs (2 to 8 atoms): 5 to 53 s each on 8 vCPUs (AMD EPYC).", "a search for forms and paths with the learned potential PET-MAD-S 1.6, which only proposes structures (97 atoms): 1,089 s on 8 vCPUs (Intel Xeon).", "a stretch of the search for the lowest path, which is many r²SCAN relaxations and elastic bands, in our DFT code (97 atoms): 246 s on one H100."]}